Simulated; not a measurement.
{"material": "P2₁2₁2₁ GeF₂(101) on R-3 MnTiO₃(0001)", "family": "junctions of semiconductors and insulators", "design": {"substrate": "MnTiO3", "film": "GeF2", "fit": 1}, "method": "One abrupt interface between two stoichiometric slabs in vacuum, at 0 K, with the film strained to the substrate. Indices are on the axes of each space group's standard setting. Each crystal was relaxed beforehand in r²SCAN+rVV10 in VASP. The learned potential PET-MAD ranked its faces and endings, and with D3 chose the arrangement, and but for magnetic metals and some other magnets set the film's thinning and inner displacements and each slab's far face, which DFT holds as they are. r²SCAN+rVV10 in our DFT code (PAW, 480 eV, dipole correction) relaxed up to 6 Å on each side of the interface, and the same atoms of each slab alone, for up to three pairs of endings. The values are those of the pair with the highest work of separation less the cost of its two cuts, which is the potential's less what the bare slabs gain in DFT. Band edges are those of the unstrained bulk crystals in HSE06, plus any spin–orbit shift from r²SCAN in VASP, lined up by the atoms' potentials in each slab's middle, and followed to the interface along any field there.", "check_against_measurements": {"summary": "The valence offsets were compared with published measurements on 103 pairs, whatever face was measured, and the conduction offsets on 40, many of them derived from measured gaps. They were 0.91 and 0.93 eV off (root mean square). Half of the valence offsets were within 0.38 eV, but 19 missed by over 1 eV, and the worst by 3.9 eV. Sorted afterwards, those with a face that is said to be made neutral by a partly filled plane, or with a warning of a field, did no better than predicting no change, and those with a gap of over 6 eV were about 1.2 eV off. The work and the dipole are unchecked. About a fifth of the library was added after this comparison: most of its magnets, ordered alloys and semimetals, every crystal of over 24 atoms, and those with Pr, Nd or a noble gas.", "properties": {"valence offset": {"bar": "missed, with a mean error in a change of 0.92 eV, against a bar of 0.35 and 1.76 for predicting no change", "least_change_taken_as_resolved": "0.95 eV"}, "conduction offset": {"bar": "missed, with a mean error in a change of 0.70 eV, against a bar of 0.35 and 1.42 for predicting no change", "least_change_taken_as_resolved": "0.95 eV"}}}, "known_limit": "Our DFT code often warns that a k-mesh, which is shifted off Γ, lacks the crystal's symmetry. For 107 bulk crystals with that warning, the HSE06 gaps were within 0.1 eV of VASP's. Its effect on the slabs is untested.", "warnings": ["HSE06 can miss a magnet's gap by over 1 eV. It makes those of iron(III)'s and chromium(III)'s oxides too wide, and those of manganese(II)'s compounds too narrow.", "Nothing tests how far the two crystals would react in time, or whether this interface could be grown. Other faces, endings or oxygen contents can give very different values."], "caution": "Some of these results are doubtful; see the notes after them.", "substrate": {"formula": "MnTiO3", "space_group": "R-3", "lattice_lengths_A": [5.113, 5.113, 14.144], "face": "(0001)", "cells_in_the_ending": 1, "outer_planes_before_relaxing": "Mn, O₃ at 0.9 Å, Ti at 1.7 Å, Ti at 2.3 Å", "on_the_relaxed_bare_face": "each element's outermost atom lies at a depth of 0.0 Å for Mn, 0.4 Å for O and 1.2 Å for Ti", "space_group_note": "The group is that without the spins. The cell was relaxed in a magnetic order of lower symmetry.", "hse06_gap_eV": 3.36, "r2scan_rvv10_gap_without_spin_orbit_coupling_eV": 1.86, "spin_orbit_coupling_included": false, "bare_ionisation_energy_eV": 5.3, "bare_electron_affinity_eV": 1.94}, "film": {"formula": "GeF2", "space_group": "P2_12_12_1", "lattice_lengths_A": [4.41, 5.09, 7.952], "face": "(101)", "cells_in_the_ending": 1, "outer_planes_before_relaxing": "GeF, F at 0.5 Å, GeF at 1.0 Å, F₂ at 1.5 Å", "on_the_relaxed_bare_face": "each element's outermost atom lies at a depth of 0.0 Å for Ge and 0.3 Å for F", "note": "The lattice lengths are the unstrained crystal's, and the bare levels the strained film's.", "hse06_gap_eV": 5.14, "r2scan_rvv10_gap_without_spin_orbit_coupling_eV": 4.42, "spin_orbit_coupling_included": true, "bare_ionisation_energy_eV": 7.29, "bare_electron_affinity_eV": 2.15}, "fit": "1 cell of GeF₂(101) on 2 of MnTiO₃(0001), with [010] along [1-210], in 45.3 Å² and 140 atoms; the film is strained by +0.4% and −2.6% in the plane and +1.8% along its normal", "values": {"valence_offset_eV": -0.74, "conduction_offset_eV": 1.04, "work_of_separation_J_per_m2": 0.89, "shortest_distance_across_A": 1.96, "interface_dipole_eV": 1.25, "alignment": "straddling (type I), with the lower conduction edge in MnTiO₃ and the higher valence edge in MnTiO₃"}, "standard_errors": {}, "definitions": {"valence_offset_eV": "The film's valence edge less the substrate's.", "conduction_offset_eV": "The film's conduction edge less the substrate's.", "work_of_separation_J_per_m2": "The energy to part the interface into two relaxed slabs, with the film still strained.", "shortest_distance_across_A": "The shortest distance between an atom of the substrate and one of the film.", "interface_dipole_eV": "How far joining raises the film's levels against the substrate's, from where a common vacuum level puts them."}, "search": ["the learned potential PET-MAD, with D3's dispersion, relaxed 32 placings, and has a work of separation of 1.21 J/m² for this one", "MnTiO₃ ends, before relaxing and in one cell of its face, in Mn, O₃ at 0.9 Å, Ti at 1.7 Å, Ti at 2.3 Å", "GeF₂ ends, before relaxing and in one cell of its face, in GeF, F at 0.5 Å, GeF at 1.0 Å, F₂ at 1.5 Å", "GeF₂ is chiral, and the search may have laid it in either hand", "the potential has no spin, and was given Mg in place of Mn"], "other_endings": [], "bonding": "shortest distance across 1.96 Å (Ge–O, the film's atom first); contacts within 1.17 times their covalent radii and 0.7 Å of both atoms' shortest: Ge–O 4.4 per nm² at 1.96–2.05 Å, F–Mn 6.6 per nm² at 2.00–2.18 Å", "magnetism": ["bulk MnTiO₃ is antiferromagnetic, with 4.4 µB on Mn, which came lowest from 8 collinear starts in VASP's r²SCAN before it was relaxed, though another nearly ties with it; longer and non-collinear orders weren't tried, and the real crystal's may differ", "in our DFT code's spheres, which differ from VASP's, its magnetic atoms nearest the interface have 3.9 to 4.0 µB on Mn, against 3.8 µB on Mn at the bare face; inside the slab they have 4.0 µB on Mn", "MnTiO₃'s cells are counted as magnetic ones, and its slab's moments needn't cancel", "with spins started as in the bulk, the joined cell has 0.0 µB, and its parts 0.0"], "moments_of_the_structures_atoms_bohr_magnetons": [3.74, 0.04, 0.04, 0.04, 0.05, 0.01, 0.01, 0.01, 0.01, -3.94, 4.02, 0.0, 0.0, 0.0, -0.04, 0.01, -0.0, -0.0, -0.0, -4.04, 4.04, 0.0, 0.0, 0.0, -0.01, 0.01, -0.0, -0.0, -0.0, -4.01, 4.02, 0.0, 0.0, 0.0, -0.01, -0.03, -0.03, -0.02, -0.03, -3.91, 3.74, 0.04, 0.04, 0.04, 0.05, 0.01, 0.01, 0.01, 0.01, -3.94, 4.02, 0.0, 0.0, 0.0, -0.04, 0.01, -0.0, -0.0, -0.0, -4.04, 4.04, 0.0, 0.0, 0.0, -0.01, 0.01, -0.0, -0.01, -0.0, -4.02, 4.01, 0.0, 0.0, 0.0, -0.01, -0.04, -0.02, -0.03, -0.01, -4.01, -0.0, 0.0, 0.0, -0.0, 0.0, 0.0, 0.0, 0.0, -0.0, 0.0, 0.0, -0.0, -0.0, 0.0, 0.0, -0.0, 0.0, 0.0, 0.0, 0.0, -0.0, 0.0, 0.0, -0.0, -0.0, 0.0, 0.0, -0.0, 0.0, 0.0, 0.0, 0.0, -0.0, -0.0, -0.0, -0.0, -0.0, -0.0, -0.0, -0.0, -0.0, -0.0, -0.0, -0.0, -0.0, -0.0, -0.0, -0.0, -0.0, -0.0, 0.0, -0.0, -0.0, -0.0, -0.03, -0.02, -0.0, -0.04, -0.02, -0.0], "structure": {"cell_A": [[5.113, 0.0, 0.0], [0.0, 8.856, 0.0], [0.0, 0.0, 50.4]], "symbols": "Mn O O O Ti Ti O O O Mn Mn O O O Ti Ti O O O Mn Mn O O O Ti Ti O O O Mn Mn O O O Ti Ti O O O Mn Mn O O O Ti Ti O O O Mn Mn O O O Ti Ti O O O Mn Mn O O O Ti Ti O O O Mn Mn O O O Ti Ti O O O Mn Ge F F Ge F F F F Ge F F Ge Ge F F Ge F F F F Ge F F Ge Ge F F Ge F F F F Ge F F Ge Ge F F Ge F F F F Ge F F Ge Ge F F Ge F F F F Ge F F Ge", "substrate_atoms": 80, "positions_from_the_learned_potential_A": [[2.55, 4.43, 6.53], [1.65, 2.77, 6.8], [4.13, 1.61, 6.8], [1.88, 0.04, 6.8], [5.11, 2.95, 7.6], [2.55, 1.48, 8.12], [0.86, 1.61, 8.97], [3.52, 2.87, 8.97], [0.73, 4.37, 8.97], [2.56, 4.43, 9.9], [5.11, 2.95, 10.48], [4.24, 1.29, 11.37], [1.56, 0.11, 11.37], [1.88, 3.02, 11.37], [2.56, 1.48, 12.21], [2.56, 4.43, 12.76], [3.43, 0.18, 13.59], [1.0, 1.36, 13.59], [3.24, 2.88, 13.59], [5.11, 2.95, 14.49], [2.56, 1.48, 15.19], [4.24, 4.24, 16.09], [1.56, 3.07, 16.09], [4.43, 1.55, 16.09], [2.56, 4.43, 16.92], [5.11, 2.95, 17.47], [3.43, 3.14, 18.3], [1.0, 4.31, 18.3], [0.68, 1.41, 18.3], [2.55, 1.47, 19.17], [2.55, 4.44, 19.79], [1.68, 2.78, 20.67], [4.12, 1.57, 20.66], [1.85, 0.09, 20.71], [5.09, 2.98, 21.41], [2.6, 1.52, 22.06], [0.85, 1.65, 22.93], [3.54, 2.94, 22.78], [0.7, 4.29, 22.97], [5.11, 8.76, 23.51], [5.11, 8.86, 6.53], [4.21, 7.2, 6.8], [1.57, 6.04, 6.8], [4.44, 4.47, 6.8], [2.55, 7.38, 7.6], [5.11, 5.9, 8.12], [3.42, 6.04, 8.97], [0.97, 7.3, 8.97], [3.28, 8.8, 8.97], [5.11, 0.0, 9.9], [2.56, 7.38, 10.48], [1.68, 5.72, 11.37], [4.11, 4.54, 11.37], [4.43, 7.45, 11.37], [5.11, 5.9, 12.21], [5.11, 8.86, 12.76], [0.88, 4.61, 13.59], [3.56, 5.79, 13.59], [0.68, 7.31, 13.59], [2.56, 7.38, 14.49], [5.11, 5.9, 15.19], [1.68, 8.67, 16.09], [4.11, 7.49, 16.09], [1.88, 5.97, 16.09], [5.11, 8.86, 16.92], [2.56, 7.38, 17.47], [0.88, 7.56, 18.3], [3.56, 8.74, 18.3], [3.24, 5.83, 18.3], [0.01, 5.92, 19.17], [0.01, 8.84, 19.79], [4.25, 7.21, 20.69], [1.58, 6.0, 20.68], [4.44, 4.51, 20.64], [2.55, 7.37, 21.54], [5.1, 5.91, 22.06], [3.46, 6.09, 22.82], [0.98, 7.24, 22.82], [3.28, 0.03, 22.87], [2.57, 4.7, 23.91], [2.32, 2.6, 43.87], [1.86, 8.71, 43.6], [2.76, 4.31, 43.45], [4.95, 5.49, 43.0], [3.78, 6.97, 42.97], [3.76, 1.98, 42.8], [1.21, 2.55, 42.25], [1.23, 6.62, 42.08], [2.41, 8.15, 42.01], [0.16, 0.31, 41.33], [4.45, 5.01, 41.31], [4.91, 2.03, 41.0], [2.3, 4.72, 39.83], [1.82, 1.85, 39.61], [2.73, 6.42, 39.34], [4.84, 7.49, 38.89], [3.69, 0.13, 38.84], [3.52, 4.05, 38.52], [0.95, 4.8, 38.25], [1.1, 8.79, 37.96], [2.29, 1.39, 37.89], [0.23, 2.46, 37.46], [4.38, 7.07, 37.14], [4.88, 4.13, 36.9], [2.34, 6.81, 35.93], [1.82, 3.88, 35.71], [2.79, 8.5, 35.39], [4.85, 0.7, 34.95], [3.65, 2.16, 34.91], [3.52, 6.13, 34.59], [0.95, 6.88, 34.32], [1.1, 2.01, 34.03], [2.29, 3.48, 33.97], [0.23, 4.54, 33.53], [4.38, 0.29, 33.21], [4.88, 6.22, 32.97], [2.34, 0.04, 32.0], [1.82, 5.96, 31.79], [2.79, 1.73, 31.47], [4.85, 2.78, 31.03], [3.65, 4.24, 30.98], [3.52, 8.21, 30.67], [1.03, 0.13, 30.26], [1.08, 4.05, 30.05], [2.22, 5.6, 30.02], [0.26, 6.57, 29.65], [4.24, 2.32, 29.26], [4.97, 8.24, 28.95], [2.66, 2.22, 27.94], [1.63, 7.69, 27.53], [3.13, 4.02, 27.56], [4.89, 4.89, 26.9], [4.09, 6.47, 27.26], [3.82, 1.6, 26.76], [1.99, 3.23, 25.04], [1.64, 6.04, 25.33], [2.31, 7.76, 25.78], [0.61, 8.59, 25.3], [4.1, 4.99, 25.21], [0.21, 2.86, 24.33]], "relaxed_positions_A": [[2.55, 4.43, 6.53], [1.65, 2.77, 6.8], [4.13, 1.61, 6.8], [1.88, 0.04, 6.8], [5.11, 2.95, 7.6], [2.55, 1.48, 8.12], [0.86, 1.61, 8.97], [3.52, 2.87, 8.97], [0.73, 4.37, 8.97], [2.56, 4.43, 9.9], [5.11, 2.95, 10.48], [4.24, 1.29, 11.37], [1.56, 0.11, 11.37], [1.88, 3.02, 11.37], [2.56, 1.48, 12.21], [2.56, 4.43, 12.76], [3.43, 0.18, 13.59], [1.0, 1.36, 13.59], [3.24, 2.88, 13.59], [5.11, 2.95, 14.49], [2.56, 1.48, 15.19], [4.24, 4.24, 16.09], [1.56, 3.07, 16.09], [4.43, 1.55, 16.09], [2.56, 4.43, 16.92], [5.11, 2.95, 17.47], [3.43, 3.14, 18.3], [1.0, 4.31, 18.3], [0.68, 1.41, 18.3], [2.54, 1.46, 19.18], [2.54, 4.43, 19.9], [1.63, 2.76, 20.77], [4.08, 1.58, 20.76], [1.85, 0.06, 20.82], [5.06, 2.96, 21.55], [2.55, 1.5, 22.15], [0.81, 1.63, 23.03], [3.48, 2.91, 22.89], [0.63, 4.26, 23.09], [5.0, 8.69, 23.8], [5.11, 8.86, 6.53], [4.21, 7.2, 6.8], [1.57, 6.04, 6.8], [4.44, 4.47, 6.8], [2.55, 7.38, 7.6], [5.11, 5.9, 8.12], [3.42, 6.04, 8.97], [0.97, 7.3, 8.97], [3.28, 8.8, 8.97], [5.11, 0.0, 9.9], [2.56, 7.38, 10.48], [1.68, 5.72, 11.37], [4.11, 4.54, 11.37], [4.43, 7.45, 11.37], [5.11, 5.9, 12.21], [5.11, 8.86, 12.76], [0.88, 4.61, 13.59], [3.56, 5.79, 13.59], [0.68, 7.31, 13.59], [2.56, 7.38, 14.49], [5.11, 5.9, 15.19], [1.68, 8.67, 16.09], [4.11, 7.49, 16.09], [1.88, 5.97, 16.09], [5.11, 8.86, 16.92], [2.56, 7.38, 17.47], [0.88, 7.56, 18.3], [3.56, 8.74, 18.3], [3.24, 5.83, 18.3], [0.0, 5.91, 19.19], [-0.0, 8.83, 19.91], [4.22, 7.19, 20.81], [1.56, 6.0, 20.82], [4.44, 4.5, 20.75], [2.54, 7.38, 21.71], [5.1, 5.9, 22.17], [3.46, 6.1, 22.96], [0.96, 7.22, 22.97], [3.23, 0.01, 22.97], [2.58, 4.65, 23.98], [2.39, 2.65, 43.88], [1.93, 8.76, 43.61], [2.83, 4.36, 43.46], [5.02, 5.54, 43.0], [3.85, 7.01, 42.98], [3.83, 2.02, 42.81], [1.28, 2.59, 42.26], [1.3, 6.67, 42.09], [2.48, 8.2, 42.02], [0.23, 0.35, 41.34], [4.52, 5.06, 41.32], [4.97, 2.08, 41.01], [2.37, 4.77, 39.84], [1.88, 1.9, 39.62], [2.79, 6.47, 39.34], [4.91, 7.54, 38.9], [3.76, 0.18, 38.85], [3.58, 4.09, 38.53], [1.01, 4.84, 38.26], [1.17, 8.83, 37.97], [2.36, 1.44, 37.9], [0.3, 2.5, 37.47], [4.45, 7.11, 37.15], [4.95, 4.18, 36.91], [2.41, 6.86, 35.94], [1.89, 3.92, 35.72], [2.85, 8.54, 35.4], [4.91, 0.75, 34.96], [3.71, 2.2, 34.92], [3.58, 6.18, 34.6], [1.01, 6.93, 34.33], [1.17, 2.06, 34.04], [2.36, 3.52, 33.98], [0.3, 4.59, 33.54], [4.45, 0.34, 33.22], [4.95, 6.26, 32.98], [2.41, 0.08, 32.01], [1.89, 6.01, 31.8], [2.85, 1.77, 31.48], [4.91, 2.83, 31.04], [3.71, 4.29, 30.99], [3.58, 8.26, 30.68], [1.09, 0.2, 30.33], [1.14, 4.09, 30.08], [2.29, 5.64, 30.03], [0.35, 6.62, 29.73], [4.3, 2.36, 29.28], [5.04, 8.29, 29.02], [2.66, 2.27, 28.04], [1.86, 7.83, 27.74], [3.19, 4.05, 27.63], [4.99, 4.9, 27.06], [4.21, 6.49, 27.39], [3.76, 1.56, 26.86], [1.9, 3.16, 25.21], [1.67, 6.11, 25.65], [2.49, 7.77, 25.98], [0.84, 8.69, 25.56], [4.21, 4.99, 25.38], [0.14, 2.81, 24.45]], "largest_force_eV_per_A": 0.159}, "notes_on_the_results": {"warnings": ["The joined cell has rearranged, moving an atom of F in GeF₂ by 1.8 Å, and another search could end elsewhere.", "The crystals have begun to react or mix, and the values include that. These atoms have lost at least half of their shortest bonds to their own crystal, and are bonded to the other: 1 F of GeF₂ (from Ge to Mn) and 1 Ge of GeF₂ (from F to O)."]}, "run_times": ["structure search with the learned potential PET-MAD and D3 (140 atoms): 264 s on 16 vCPUs (Intel Xeon).", "r²SCAN+rVV10 potentials and edges of a bulk crystal in our DFT code, 2 runs (10 to 12 atoms): 6 to 14 s each on 16 vCPUs (AMD EPYC).", "HSE06 band edges of a bulk crystal in our DFT code, 2 runs (10 to 12 atoms): 11 to 20 s each on 16 vCPUs (AMD EPYC).", "r²SCAN+rVV10 relaxation of a slab in our DFT code, 3 runs (60 to 140 atoms): 42 to 2,298 s each on 16 vCPUs (Intel Xeon).", "r²SCAN+rVV10 single point of a slab in our DFT code (140 atoms): 173 s on 60 vCPUs (Intel Xeon).", "r²SCAN+rVV10 single point of a slab in our DFT code, 2 runs (60 to 80 atoms): 50 to 195 s each on 16 vCPUs (Intel Xeon)."]}